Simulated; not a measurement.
{"material": "P-3m1 BaMg₂Sb₂(0001) on P4/nmm Bi₂OS₂(001)", "family": "junctions of semiconductors and insulators", "design": {"substrate": "Bi2OS2", "film": "BaMg2Sb2", "fit": 1}, "method": "One abrupt interface between two stoichiometric slabs in vacuum, at 0 K, with the film strained to the substrate. Indices are on the axes of each space group's standard setting. Each crystal was relaxed beforehand in r²SCAN+rVV10 in VASP. The learned potential PET-MAD ranked its faces and endings, and with D3 chose the arrangement, and but for magnetic metals and some other magnets set the film's thinning and inner displacements and each slab's far face, which DFT holds as they are. r²SCAN+rVV10 in our DFT code (PAW, 480 eV, dipole correction) relaxed up to 6 Å on each side of the interface, and the same atoms of each slab alone, for up to three pairs of endings. The values are those of the pair with the highest work of separation less the cost of its two cuts, which is the potential's less what the bare slabs gain in DFT. Band edges are those of the unstrained bulk crystals in HSE06, plus any spin–orbit shift, lined up by the atoms' potentials in each slab's middle, and followed to the interface along any field there. The spin–orbit shifts of Bi₂OS₂ are HSE06's own, on that build. They're how far the whole zone's edges move, against the mean potential, when the coupling is turned on. The spin–orbit shifts of BaMg₂Sb₂ are from r²SCAN in VASP.", "check_against_measurements": {"summary": "The valence offsets were compared with published measurements on 103 pairs, whatever face was measured, and the conduction offsets on 40, many of them derived from measured gaps. They were 0.91 and 0.93 eV off (root mean square). Half of the valence offsets were within 0.38 eV, but 19 missed by over 1 eV, and the worst by 3.9 eV. Sorted afterwards, those with a face that is said to be made neutral by a partly filled plane, or with a warning of a field, did no better than predicting no change, and those with a gap of over 6 eV were about 1.2 eV off. The work and the dipole are unchecked. About a fifth of the library was added after this comparison: most of its magnets, ordered alloys and semimetals, every crystal of over 24 atoms, and those with Pr, Nd or a noble gas.", "properties": {"valence offset": {"bar": "missed, with a mean error in a change of 0.92 eV, against a bar of 0.35 and 1.76 for predicting no change", "least_change_taken_as_resolved": "0.95 eV"}, "conduction offset": {"bar": "missed, with a mean error in a change of 0.70 eV, against a bar of 0.35 and 1.42 for predicting no change", "least_change_taken_as_resolved": "0.95 eV"}}}, "warnings": ["Nothing tests how far the two crystals would react in time, or whether this interface could be grown. Other faces, endings or oxygen contents can give very different values."], "caution": "Some of these results are doubtful; see the notes after them.", "substrate": {"formula": "Bi2OS2", "space_group": "P4/nmm", "lattice_lengths_A": [3.951, 3.951, 13.92], "face": "(001)", "cells_in_the_ending": 1, "outer_planes_before_relaxing": "S, Bi at 0.4 Å, S at 2.9 Å", "on_the_relaxed_bare_face": "each element's outermost atom lies at a depth of 0.0 Å for S, 0.3 Å for Bi and 5.4 Å for O", "hse06_gap_eV": 0.66, "r2scan_rvv10_gap_without_spin_orbit_coupling_eV": 1.16, "spin_orbit_coupling_included": true, "bare_ionisation_energy_eV": 5.43, "bare_electron_affinity_eV": 4.76}, "film": {"formula": "BaMg2Sb2", "space_group": "P-3m1", "lattice_lengths_A": [4.776, 4.776, 8.149], "face": "(0001)", "cells_in_the_ending": 1, "outer_planes_before_relaxing": "Mg, Sb at 0.9 Å", "on_the_relaxed_bare_face": "each element's outermost atom lies at a depth of 0.0 Å for Mg, 0.6 Å for Sb and 3.0 Å for Ba", "note": "The lattice lengths are the unstrained crystal's, and the bare levels the strained film's.", "hse06_gap_eV": 1.17, "r2scan_rvv10_gap_without_spin_orbit_coupling_eV": 1.16, "spin_orbit_coupling_included": true, "bare_ionisation_energy_eV": 3.91, "bare_electron_affinity_eV": 2.74}, "fit": "5 cells of BaMg₂Sb₂(0001) on 6 of Bi₂OS₂(001), with [1-100] along [100], in 93.7 Å² and 195 atoms; the film is strained by −0.7% and −4.5% in the plane and +1.8% along its normal", "values": {"valence_offset_eV": null, "conduction_offset_eV": null, "work_of_separation_J_per_m2": 0.67, "shortest_distance_across_A": 2.58, "interface_dipole_eV": null, "alignment": null}, "standard_errors": {}, "definitions": {"valence_offset_eV": "The film's valence edge less the substrate's.", "conduction_offset_eV": "The film's conduction edge less the substrate's.", "work_of_separation_J_per_m2": "The energy to part the interface into two relaxed slabs, with the film still strained.", "shortest_distance_across_A": "The shortest distance between an atom of the substrate and one of the film.", "interface_dipole_eV": "How far joining raises the film's levels against the substrate's, from where a common vacuum level puts them."}, "search": ["the learned potential PET-MAD, with D3's dispersion, relaxed 32 placings, and has a work of separation of 0.69 J/m² for this one", "Bi₂OS₂ ends, before relaxing and in one cell of its face, in S, Bi at 0.4 Å, S at 2.9 Å", "BaMg₂Sb₂ ends, before relaxing and in one cell of its face, in Mg, Sb at 0.9 Å"], "other_endings": [], "bonding": "shortest distance across 2.58 Å (Mg–S, the film's atom first); contacts within 1.17 times their covalent radii and 0.7 Å of both atoms' shortest: Mg–S 5.3 per nm² at 2.58–2.78 Å", "structure": {"cell_A": [[-7.902, 0.0, 0.0], [-3.951, -11.852, 0.0], [0.0, 0.0, 64.0]], "symbols": "S Bi S Bi O O Bi S Bi S S Bi S Bi O O Bi S Bi S S Bi S Bi O O Bi S Bi S S Bi S Bi O O Bi S Bi S S Bi S Bi O O Bi S Bi S S Bi S Bi O O Bi S Bi S S Bi S Bi O O Bi S Bi S S Bi S Bi O O Bi S Bi S S Bi S Bi O O Bi S Bi S S Bi S Bi O O Bi S Bi S S Bi S Bi O O Bi S Bi S S Bi S Bi O O Bi S Bi S Mg Sb Ba Sb Mg Mg Sb Ba Sb Mg Mg Sb Ba Sb Mg Mg Sb Ba Sb Mg Mg Sb Ba Sb Mg Mg Sb Ba Sb Mg Mg Sb Ba Sb Mg Mg Sb Ba Sb Mg Mg Sb Ba Sb Mg Mg Sb Ba Sb Mg Mg Sb Ba Sb Mg Mg Sb Ba Sb Mg Mg Sb Ba Sb Mg Mg Sb Ba Sb Mg Mg Sb Ba Sb Mg", "substrate_atoms": 120, "positions_from_the_learned_potential_A": [[-7.9, -5.92, 7.04], [-5.93, -7.9, 7.38], [-5.93, -7.9, 9.87], [-7.9, -5.93, 11.2], [-7.9, -7.9, 12.46], [-5.93, -5.93, 12.46], [-5.93, -7.9, 13.71], [-7.9, -5.93, 15.06], [-7.9, -5.93, 17.57], [-5.93, -7.9, 17.93], [-7.9, -5.93, 20.9], [-5.93, -7.9, 21.27], [-5.93, -7.9, 23.77], [-7.9, -5.93, 25.12], [-7.9, -7.9, 26.38], [-5.93, -5.93, 26.38], [-5.93, -7.9, 27.63], [-7.94, -5.88, 28.94], [-7.88, -5.92, 31.45], [-5.94, -7.9, 31.2], [-7.9, -1.97, 7.04], [-5.93, -3.95, 7.38], [-5.93, -3.95, 9.87], [-7.9, -1.98, 11.2], [-7.9, -3.95, 12.46], [-5.93, -1.98, 12.46], [-5.93, -3.95, 13.71], [-7.9, -1.98, 15.06], [-7.9, -1.98, 17.57], [-5.93, -3.95, 17.93], [-7.9, -1.98, 20.9], [-5.93, -3.95, 21.27], [-5.93, -3.95, 23.77], [-7.9, -1.98, 25.12], [-7.9, -3.95, 26.38], [-5.93, -1.98, 26.38], [-5.93, -3.95, 27.63], [-7.9, -1.97, 29.04], [-7.9, -1.91, 31.53], [-5.93, -4.06, 31.91], [-3.95, -5.92, 7.04], [-9.89, -7.9, 7.38], [-9.88, -7.9, 9.87], [-3.95, -5.93, 11.2], [-3.95, -7.9, 12.46], [-1.98, -5.93, 12.46], [-9.88, -7.9, 13.71], [-3.95, -5.93, 15.06], [-3.95, -5.93, 17.57], [-9.88, -7.9, 17.93], [-3.95, -5.93, 20.9], [-9.88, -7.9, 21.27], [-9.88, -7.9, 23.77], [-3.95, -5.93, 25.12], [-3.95, -7.9, 26.38], [-1.98, -5.93, 26.38], [-9.88, -7.9, 27.63], [-3.91, -5.88, 28.98], [-3.96, -6.0, 31.46], [-9.83, -7.9, 31.74], [-3.95, -1.97, 7.04], [-1.98, -3.95, 7.38], [-1.97, -3.95, 9.87], [-3.95, -1.98, 11.2], [-3.95, -3.95, 12.46], [-1.98, -1.98, 12.46], [-1.98, -3.95, 13.71], [-3.95, -1.98, 15.06], [-3.95, -1.98, 17.57], [-1.98, -3.95, 17.93], [-3.95, -1.98, 20.9], [-1.98, -3.95, 21.27], [-1.98, -3.95, 23.77], [-3.95, -1.98, 25.12], [-3.95, -3.95, 26.38], [-1.98, -1.98, 26.38], [-1.98, -3.95, 27.63], [-3.95, -1.98, 29.04], [-3.94, -2.02, 31.53], [-1.96, -3.91, 31.86], [-7.9, -9.87, 7.04], [-5.93, -11.85, 7.38], [-5.93, -11.85, 9.87], [-7.9, -9.88, 11.2], [-3.95, 0.0, 12.46], [-5.93, -9.88, 12.46], [-1.98, 0.0, 13.71], [-7.9, -9.88, 15.06], [-7.9, -9.88, 17.57], [-1.98, 0.0, 17.93], [-7.9, -9.88, 20.9], [-1.98, 0.0, 21.27], [-1.98, 0.0, 23.77], [-7.9, -9.88, 25.12], [-3.95, 0.0, 26.38], [-5.93, -9.88, 26.38], [-1.98, 0.0, 27.63], [-7.94, -9.93, 28.94], [-7.88, -9.87, 31.44], [-5.93, -11.75, 31.9], [-3.95, -9.87, 7.04], [-9.89, -11.85, 7.38], [-9.88, -11.85, 9.87], [-3.95, -9.88, 11.2], [0.0, 0.0, 12.46], [-9.88, -9.88, 12.46], [-5.93, 0.0, 13.71], [-3.95, -9.88, 15.06], [-3.95, -9.88, 17.57], [-5.93, 0.0, 17.93], [-3.95, -9.88, 20.9], [-5.93, 0.0, 21.27], [-5.93, 0.0, 23.77], [-3.95, -9.88, 25.12], [0.0, 0.0, 26.38], [-9.88, -9.88, 26.38], [-5.93, 0.0, 27.63], [-3.91, -9.92, 28.98], [-3.96, -9.79, 31.46], [-5.91, -0.03, 31.86], [-4.54, -3.15, 56.96], [-5.82, -0.78, 56.35], [-3.17, -0.77, 54.01], [-4.46, -3.14, 51.78], [-5.75, -0.77, 50.86], [-4.49, -3.14, 48.87], [-5.78, -0.77, 47.95], [-3.15, -0.77, 45.72], [-4.46, -3.14, 43.48], [-5.75, -0.77, 42.57], [-4.49, -3.14, 40.57], [-5.78, -0.77, 39.66], [-3.11, -0.74, 37.42], [-4.39, -3.0, 35.25], [-5.73, -0.6, 34.38], [-8.49, -5.52, 56.96], [-1.87, -3.15, 56.35], [-7.12, -3.14, 54.01], [-8.41, -5.51, 51.78], [-1.8, -3.14, 50.86], [-8.44, -5.51, 48.87], [-1.83, -3.14, 47.95], [-7.1, -3.14, 45.72], [-8.41, -5.51, 43.48], [-1.8, -3.14, 42.57], [-8.44, -5.51, 40.57], [-1.83, -3.14, 39.66], [-7.06, -3.18, 37.42], [-8.34, -5.59, 35.22], [-1.78, -3.32, 34.38], [-8.49, -10.26, 56.96], [-9.77, -7.89, 56.35], [-7.12, -7.88, 54.01], [-8.41, -10.26, 51.78], [-9.7, -7.88, 50.86], [-8.44, -10.25, 48.87], [-9.73, -7.88, 47.95], [-7.1, -7.88, 45.72], [-8.41, -10.26, 43.48], [-9.7, -7.88, 42.57], [-8.44, -10.25, 40.57], [-9.73, -7.88, 39.66], [-7.04, -7.88, 37.39], [-8.34, -10.18, 35.22], [-9.71, -7.89, 34.31], [-4.54, -7.89, 56.96], [-5.82, -5.52, 56.35], [-3.17, -5.51, 54.01], [-4.46, -7.88, 51.78], [-5.75, -5.51, 50.86], [-4.49, -7.88, 48.87], [-5.78, -5.51, 47.95], [-3.15, -5.51, 45.72], [-4.46, -7.88, 43.48], [-5.75, -5.51, 42.57], [-4.49, -7.88, 40.57], [-5.78, -5.51, 39.66], [-3.15, -5.53, 37.32], [-4.5, -7.88, 34.96], [-5.74, -5.25, 34.35], [-0.58, -0.78, 56.96], [-5.82, -10.26, 56.35], [-11.07, -10.25, 54.01], [-0.51, -0.77, 51.78], [-5.75, -10.26, 50.86], [-0.54, -0.77, 48.87], [-5.78, -10.25, 47.95], [-11.05, -10.25, 45.72], [-0.51, -0.77, 43.48], [-5.75, -10.26, 42.57], [-0.54, -0.77, 40.57], [-5.78, -10.25, 39.66], [-11.05, -10.24, 37.32], [-0.44, -0.92, 35.25], [-5.74, -10.51, 34.36]], "relaxed_positions_A": [[-7.9, -5.92, 7.04], [-5.93, -7.9, 7.38], [-5.93, -7.9, 9.87], [-7.9, -5.93, 11.2], [-7.9, -7.9, 12.46], [-5.93, -5.93, 12.46], [-5.93, -7.9, 13.71], [-7.9, -5.93, 15.06], [-7.9, -5.93, 17.57], [-5.93, -7.9, 17.93], [-7.9, -5.93, 20.9], [-5.93, -7.9, 21.27], [-5.93, -7.9, 23.77], [-7.9, -5.93, 25.12], [-7.9, -7.9, 26.38], [-5.93, -5.93, 26.38], [-5.93, -7.9, 27.63], [-7.94, -5.87, 28.94], [-7.9, -5.9, 31.46], [-5.94, -7.9, 31.11], [-7.9, -1.97, 7.04], [-5.93, -3.95, 7.38], [-5.93, -3.95, 9.87], [-7.9, -1.98, 11.2], [-7.9, -3.95, 12.46], [-5.93, -1.98, 12.46], [-5.93, -3.95, 13.71], [-7.9, -1.98, 15.06], [-7.9, -1.98, 17.57], [-5.93, -3.95, 17.93], [-7.9, -1.98, 20.9], [-5.93, -3.95, 21.27], [-5.93, -3.95, 23.77], [-7.9, -1.98, 25.12], [-7.9, -3.95, 26.38], [-5.93, -1.98, 26.38], [-5.93, -3.95, 27.63], [-7.91, -1.96, 29.03], [-7.91, -1.92, 31.54], [-5.93, -4.04, 31.9], [-3.95, -5.92, 7.04], [-9.89, -7.9, 7.38], [-9.88, -7.9, 9.87], [-3.95, -5.93, 11.2], [-3.95, -7.9, 12.46], [-1.98, -5.93, 12.46], [-9.88, -7.9, 13.71], [-3.95, -5.93, 15.06], [-3.95, -5.93, 17.57], [-9.88, -7.9, 17.93], [-3.95, -5.93, 20.9], [-9.88, -7.9, 21.27], [-9.88, -7.9, 23.77], [-3.95, -5.93, 25.12], [-3.95, -7.9, 26.38], [-1.98, -5.93, 26.38], [-9.88, -7.9, 27.63], [-3.91, -5.89, 28.99], [-3.98, -6.01, 31.49], [-9.83, -7.9, 31.73], [-3.95, -1.97, 7.04], [-1.98, -3.95, 7.38], [-1.97, -3.95, 9.87], [-3.95, -1.98, 11.2], [-3.95, -3.95, 12.46], [-1.98, -1.98, 12.46], [-1.98, -3.95, 13.71], [-3.95, -1.98, 15.06], [-3.95, -1.98, 17.57], [-1.98, -3.95, 17.93], [-3.95, -1.98, 20.9], [-1.98, -3.95, 21.27], [-1.98, -3.95, 23.77], [-3.95, -1.98, 25.12], [-3.95, -3.95, 26.38], [-1.98, -1.98, 26.38], [-1.98, -3.95, 27.63], [-3.96, -1.99, 29.03], [-3.96, -2.02, 31.54], [-1.95, -3.91, 31.86], [-7.9, -9.87, 7.04], [-5.93, -11.85, 7.38], [-5.93, -11.85, 9.87], [-7.9, -9.88, 11.2], [-3.95, 0.0, 12.46], [-5.93, -9.88, 12.46], [-1.98, 0.0, 13.71], [-7.9, -9.88, 15.06], [-7.9, -9.88, 17.57], [-1.98, 0.0, 17.93], [-7.9, -9.88, 20.9], [-1.98, 0.0, 21.27], [-1.98, 0.0, 23.77], [-7.9, -9.88, 25.12], [-3.95, 0.0, 26.38], [-5.93, -9.88, 26.38], [-1.98, 0.0, 27.63], [-7.94, -9.93, 28.94], [-7.9, -9.89, 31.46], [-5.93, -11.75, 31.89], [-3.95, -9.87, 7.04], [-9.89, -11.85, 7.38], [-9.88, -11.85, 9.87], [-3.95, -9.88, 11.2], [0.0, 0.0, 12.46], [-9.88, -9.88, 12.46], [-5.93, 0.0, 13.71], [-3.95, -9.88, 15.06], [-3.95, -9.88, 17.57], [-5.93, 0.0, 17.93], [-3.95, -9.88, 20.9], [-5.93, 0.0, 21.27], [-5.93, 0.0, 23.77], [-3.95, -9.88, 25.12], [0.0, 0.0, 26.38], [-9.88, -9.88, 26.38], [-5.93, 0.0, 27.63], [-3.91, -9.91, 28.99], [-3.98, -9.79, 31.49], [-5.9, -0.04, 31.86], [-4.52, -3.15, 56.95], [-5.8, -0.78, 56.33], [-3.16, -0.78, 53.99], [-4.45, -3.15, 51.76], [-5.74, -0.78, 50.85], [-4.48, -3.15, 48.85], [-5.77, -0.78, 47.94], [-3.13, -0.78, 45.7], [-4.45, -3.15, 43.47], [-5.74, -0.78, 42.55], [-4.48, -3.15, 40.56], [-5.77, -0.78, 39.64], [-3.1, -0.75, 37.45], [-4.38, -3.0, 35.21], [-5.72, -0.62, 34.38], [-8.47, -5.52, 56.95], [-1.85, -3.15, 56.33], [-7.11, -3.15, 53.99], [-8.4, -5.52, 51.76], [-1.79, -3.15, 50.85], [-8.43, -5.52, 48.85], [-1.82, -3.15, 47.94], [-7.08, -3.15, 45.7], [-8.4, -5.52, 43.47], [-1.79, -3.15, 42.55], [-8.43, -5.52, 40.56], [-1.82, -3.15, 39.64], [-7.05, -3.17, 37.45], [-8.34, -5.59, 35.18], [-1.77, -3.31, 34.38], [-8.47, -10.26, 56.95], [-9.75, -7.89, 56.33], [-7.11, -7.89, 53.99], [-8.4, -10.26, 51.76], [-9.69, -7.89, 50.85], [-8.43, -10.26, 48.85], [-9.72, -7.89, 47.94], [-7.08, -7.89, 45.7], [-8.4, -10.26, 43.47], [-9.69, -7.89, 42.55], [-8.43, -10.26, 40.56], [-9.72, -7.89, 39.64], [-7.03, -7.89, 37.42], [-8.34, -10.19, 35.18], [-9.68, -7.89, 34.31], [-4.52, -7.89, 56.95], [-5.8, -5.52, 56.33], [-3.16, -5.52, 53.99], [-4.45, -7.89, 51.76], [-5.74, -5.52, 50.85], [-4.48, -7.89, 48.85], [-5.77, -5.52, 47.94], [-3.13, -5.52, 45.7], [-4.45, -7.89, 43.47], [-5.74, -5.52, 42.55], [-4.48, -7.89, 40.56], [-5.77, -5.52, 39.64], [-3.12, -5.53, 37.37], [-4.5, -7.89, 34.89], [-5.73, -5.28, 34.36], [-0.57, -0.78, 56.95], [-5.8, -10.27, 56.33], [-11.06, -10.26, 53.99], [-0.5, -0.78, 51.76], [-5.74, -10.26, 50.85], [-0.53, -0.78, 48.85], [-5.77, -10.26, 47.94], [-11.03, -10.26, 45.7], [-0.5, -0.78, 43.47], [-5.74, -10.26, 42.55], [-0.53, -0.78, 40.56], [-5.77, -10.26, 39.64], [-11.02, -10.25, 37.36], [-0.43, -0.92, 35.2], [-5.73, -10.5, 34.36]], "largest_force_eV_per_A": 0.013}, "notes_on_the_results": {"warnings": ["The comparison with measurements had no search of the whole zone, and took every spin–orbit shift from r²SCAN, so it doesn't test how the edges of Bi₂OS₂ are found here."], "why_null": "Values of valence_offset_eV, conduction_offset_eV, interface_dipole_eV and alignment that aren't known to be sound are left out."}, "run_times": ["structure search with the learned potential PET-MAD and D3 (195 atoms): 194 s on 16 vCPUs (Intel Xeon).", "r²SCAN+rVV10 potentials and edges of a bulk crystal in our DFT code, 2 runs (5 to 10 atoms): 5 to 6 s each on 16 vCPUs (AMD EPYC).", "HSE06 band edges of a bulk crystal in our DFT code, 2 runs (5 to 10 atoms): 8 to 9 s each on 16 vCPUs (AMD EPYC).", "r²SCAN+rVV10 relaxation of a slab in our DFT code, 3 runs (75 to 195 atoms): 55 to 802 s each on 16 vCPUs (Intel Xeon).", "r²SCAN+rVV10 single point of a slab in our DFT code, 3 runs (75 to 195 atoms): 112 to 703 s each on 16 vCPUs (Intel Xeon).", "HSE06 band edges of Bi₂OS₂, at listed points and over the zone, in our DFT code (10 atoms): 23 s on 16 vCPUs (Intel Xeon).", "HSE06 band edges of Bi₂OS₂ over the zone, without and with spin–orbit coupling, each started from r²SCAN, in our DFT code (10 atoms): 63 s on 16 vCPUs (Intel Xeon).", "HSE06 band edges of BaMg₂Sb₂, at listed points and over the zone, in our DFT code (5 atoms): 13 s on 16 vCPUs (AMD EPYC)."]}